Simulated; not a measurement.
{"series": "Reactions of SiH3CH3 in the gas: exchange at Si–CH3", "what_changes": "the other molecule", "about": "These values are gathered from the members' own records, and the series may have further members that aren't given here. A pair of members is compared in the methods that have both. The methods disagree on it if two put it in opposite orders, each by more than any stated margin, and it's otherwise too close to tell if one is within that margin. Signs are counted likewise. A percentage is null where the mean size is within the margin. Agreement between methods doesn't show that they're right.", "quantities": [{"quantity": "the reaction's enthalpy at 298 K, in kJ/mol", "methods_and_checks": ["Single points in def2-TZVPD in PySCF, on ωB97X-D3(BJ) structures (or in a few cases ωB97X-V's) that the learned potential OrbMol-v2 proposed, with harmonic thermal terms. Each is one reaction of free molecules in the gas, which was listed by rule, and the pair may react faster in another way. Against measurements on small molecules, ωB97M-V missed three of our five marks. Its reaction enthalpies are off by 7 kJ/mol on average (8%) in 27 cases with no transition metal, which passed, and by 20 (24%) in 14 with one, which missed. Its 16 rates of abstraction are off threefold on average, which passed. Its 12 other rates are off twentyfold, and their changes between like cases by 106%, which missed. The worst are its only two of transition metals: Ti(NMe2)4 with NH3 is ten million times too slow, for no known reason, and Fe(CO)4 with H2, which changes spin, 20,000 times too fast. Its 20 activation energies are off by 7 kJ/mol (42%), which missed. In that order CCSD(T), which lacks that Ti case, is off by 6%, 16%, elevenfold, eightfold and 21%. Four more cases have no calculated rate. Nearly all the rates are of silanes and germanes, and none is of Mo, W, Ru, Rh or Ir, nor of an exchange between centres, a silylation, an addition to an oxo or a transfer of O."], "members": [{"member": "SiH3CH3 + H2 → SiH4 + CH4", "ωB97M-V": -16.7, "PW6B95-D3(BJ)": -18.6, "PBE0-D3(BJ)": -16.8, "r²SCAN-D4": -14.8}, {"member": "SiH3CH3 + HCl → SiH3Cl + CH4", "ωB97M-V": -91.2, "PW6B95-D3(BJ)": -94.7, "PBE0-D3(BJ)": -90.0, "r²SCAN-D4": -93.8}], "agreement": {"margin": 4.0, "all methods": {"on_each_member's_sign": {"agree": 2, "disagree": 0}, "on_each_pair's_order": {"agree": 1, "disagree": 0}}, "PW6B95-D3(BJ) against ωB97M-V": {"on_each_member's_sign": {"agree": 2, "disagree": 0}, "on_each_pair's_order": {"agree": 1, "disagree": 0}, "mean_difference": -2.7, "mean_absolute_difference_as_percent_of_the_mean_size": 5.0, "mean_absolute_difference_in_changes_between_members_as_percent_of_their_mean_size": 2.1}, "PBE0-D3(BJ) against ωB97M-V": {"on_each_member's_sign": {"agree": 2, "disagree": 0}, "on_each_pair's_order": {"agree": 1, "disagree": 0}, "mean_difference": 0.55, "mean_absolute_difference_as_percent_of_the_mean_size": 1.2, "mean_absolute_difference_in_changes_between_members_as_percent_of_their_mean_size": 1.7}, "r²SCAN-D4 against ωB97M-V": {"on_each_member's_sign": {"agree": 2, "disagree": 0}, "on_each_pair's_order": {"agree": 1, "disagree": 0}, "mean_difference": -0.35, "mean_absolute_difference_as_percent_of_the_mean_size": 4.2, "mean_absolute_difference_in_changes_between_members_as_percent_of_their_mean_size": 6.0}}}, {"quantity": "the enthalpy of the fastest path's highest saddle over the free reactants at 298 K, in kJ/mol", "methods_and_checks": ["Single points in def2-TZVPD in PySCF, on ωB97X-D3(BJ) structures (or in a few cases ωB97X-V's) that the learned potential OrbMol-v2 proposed, with harmonic thermal terms. Each is one reaction of free molecules in the gas, which was listed by rule, and the pair may react faster in another way. Against measurements on small molecules, ωB97M-V missed three of our five marks. Its reaction enthalpies are off by 7 kJ/mol on average (8%) in 27 cases with no transition metal, which passed, and by 20 (24%) in 14 with one, which missed. Its 16 rates of abstraction are off threefold on average, which passed. Its 12 other rates are off twentyfold, and their changes between like cases by 106%, which missed. The worst are its only two of transition metals: Ti(NMe2)4 with NH3 is ten million times too slow, for no known reason, and Fe(CO)4 with H2, which changes spin, 20,000 times too fast. Its 20 activation energies are off by 7 kJ/mol (42%), which missed. In that order CCSD(T), which lacks that Ti case, is off by 6%, 16%, elevenfold, eightfold and 21%. Four more cases have no calculated rate. Nearly all the rates are of silanes and germanes, and none is of Mo, W, Ru, Rh or Ir, nor of an exchange between centres, a silylation, an addition to an oxo or a transfer of O."], "members": [{"member": "SiH3CH3 + H2 → SiH4 + CH4", "ωB97M-V": 305.1, "PW6B95-D3(BJ)": 299.4, "PBE0-D3(BJ)": 285.1, "r²SCAN-D4": 286.8}, {"member": "SiH3CH3 + HCl → SiH3Cl + CH4", "ωB97M-V": 166.2, "PW6B95-D3(BJ)": 160.2, "PBE0-D3(BJ)": 150.6, "r²SCAN-D4": 148.4}], "agreement": {"margin": 4.0, "all methods": {"on_each_member's_sign": {"agree": 2, "disagree": 0}, "on_each_pair's_order": {"agree": 1, "disagree": 0}}, "PW6B95-D3(BJ) against ωB97M-V": {"on_each_member's_sign": {"agree": 2, "disagree": 0}, "on_each_pair's_order": {"agree": 1, "disagree": 0}, "mean_difference": -5.85, "mean_absolute_difference_as_percent_of_the_mean_size": 2.5, "mean_absolute_difference_in_changes_between_members_as_percent_of_their_mean_size": 0.2}, "PBE0-D3(BJ) against ωB97M-V": {"on_each_member's_sign": {"agree": 2, "disagree": 0}, "on_each_pair's_order": {"agree": 1, "disagree": 0}, "mean_difference": -17.8, "mean_absolute_difference_as_percent_of_the_mean_size": 7.6, "mean_absolute_difference_in_changes_between_members_as_percent_of_their_mean_size": 3.2}, "r²SCAN-D4 against ωB97M-V": {"on_each_member's_sign": {"agree": 2, "disagree": 0}, "on_each_pair's_order": {"agree": 1, "disagree": 0}, "mean_difference": -18.0, "mean_absolute_difference_as_percent_of_the_mean_size": 7.7, "mean_absolute_difference_in_changes_between_members_as_percent_of_their_mean_size": 0.4}}}]}